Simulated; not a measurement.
{"formula": "FeNbTe4", "space_group": "Pmn2_1", "property": "Bader charges", "method": {"name": "r²SCAN+rVV10, with Bader's analysis of the density", "program": "our DFT code", "known_error": "In our tests on over 100 crystals, our DFT code's and VASP's mean charges of an element differed by 0.01 e in the median, and by about 0.3 e at most, in perchlorates, where our DFT code's match a calculation with all the electrons."}, "notes": ["Sites are numbered by element in the order of the structure's list, and are given only where an element's atoms differ by 0.05 e or more.", "A Bader charge is not an oxidation state: in a salt it's usually smaller, and in an alloy it also counts how the atoms share the space.", "Our own script averages the atoms' charges, and gives any maximum of the density on a bond between two like atoms of a non-metal or metalloid to those atoms.", "Electrons between the atoms, as in an electride, count as an atom's unless the density has a maximum there.", "The values leave out spin–orbit coupling.", "The remaining notes are on the crystal's structure and ground state.", "r²SCAN+rVV10 can give a metal moments that are too large, or that the real one lacks, and can choose the wrong order."], "caution": "The crystal's structure or ground state is in some doubt; see the notes after the results.", "structure": {"cell": {"a": 3.668, "b": 12.595, "c": 13.286}, "sites": [["Fe", "2a", 0, 0.0369, 0], ["Fe", "2a", 0, 0.2597, 0.4866], ["Nb", "2a", 0, 0.554, 1.0012], ["Nb", "2a", 0, 0.7749, 0.4917], ["Te", "2a", 0, 0.0687, 0.3964], ["Te", "2a", 0, 0.1675, 0.8472], ["Te", "2a", 0, 0.3495, 0.1071], ["Te", "2a", 0, 0.3874, 0.6446], ["Te", "2a", 0, 0.5709, 0.389], ["Te", "2a", 0, 0.6944, 0.8505], ["Te", "2a", 0, 0.8461, 0.0876], ["Te", "2a", 0, 0.9204, 0.6386]], "relaxed_in": "r²SCAN+rVV10", "starting_structure": "a guess, made by putting other elements into another crystal's structure, and relaxing or resizing it with learned potentials"}, "values": {"mean_charges_e": {"Fe": 0.3, "Nb": 1.24, "Te": -0.39}, "charges_of_unlike_sites_e": {"Te1": -0.13, "Te2": -0.49, "Te3": -0.55, "Te4": -0.47, "Te5": -0.56, "Te6": -0.36, "Te7": -0.11, "Te8": -0.4}, "mean_basin_volumes_Å3": {"Fe": 12.3, "Nb": 14.9, "Te": 31.6}}, "ground_state": {"method": "r²SCAN+rVV10", "program": "our DFT code", "energy_above_hull_meV_per_atom": 29, "magnetic_order": "ferrimagnetic", "kind_of_order_is_decided_in_this_method": false}, "notes_on_the_results": {"notes": ["The remaining notes are on the crystal's structure and ground state.", "The magnetic order is undecided, since the lowest states are too close to rank with confidence."]}, "run_times": {"this_property": ["Our DFT code, r²SCAN+rVV10 single point with Bader charges (24 atoms, 144 k-points, spin-polarised): 5.6 min on 16 vCPUs (AMD EPYC)."]}}